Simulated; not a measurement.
{"material": "Pm-3m HfIr₃(100) on I-42m Cu₂CdSnS₄(001)", "family": "metals on semiconductors and insulators", "design": {"substrate": "Cu2CdSnS4", "film": "HfIr3", "fit": 1}, "method": "One abrupt interface between two stoichiometric slabs in vacuum, at 0 K, with the film strained to the substrate. Indices are on the axes of each space group's standard setting. Each crystal was relaxed beforehand in r²SCAN+rVV10 in VASP. The learned potential PET-MAD ranked its faces and endings, and with D3 chose the arrangement, and but for magnetic metals and some other magnets set the film's thinning and inner displacements and each slab's far face, which DFT holds as they are. r²SCAN+rVV10 in our DFT code (PAW, 480 eV, dipole correction) relaxed up to 6 Å on each side of the interface, and the same atoms of each slab alone, for up to three pairs of endings. The values are those of the pair with the highest work of separation less the cost of its two cuts, which is the potential's less what the bare slabs gain in DFT. Band edges are those of the unstrained bulk crystals in HSE06, plus any spin–orbit shift from r²SCAN in VASP, lined up by the atoms' potentials in each slab's middle, and followed to the interface along any field there.", "check_against_measurements": {"summary": "The barriers were compared with published measurements on 249 pairs, whatever face was measured and with a pair's two barriers related by its measured gap, and were 0.45 eV off for electrons and 0.53 for holes (root mean square), with the largest misses on wide gaps. Their differences between two substrates under one metal beat predicting none, though for electrons only narrowly without the gaps of over 5 eV, but those between two metals on one substrate didn't: they were 0.44 eV off against 0.38, though 70% of those measured at 0.2 eV or more had the right sign. The works were compared with those of 62 pairs, mostly from liquid drops on ceramics or glass and then raised by 28% (the median by which the solid metals' calculated surface energies exceed their liquids' measured surface tensions), and were 0.76 J/m² too high on average, most of all on nitrides, SiC and diamond, and their differences were worse than predicting none (1.04 against 0.54 J/m²). The dipole is unchecked. Where two metals' barriers were calculated to differ by 0.65 eV or more, the measured difference was typically a third of that, so a ranking of metals is the calculation's, and may not hold in real contacts. The 25 electron barriers that were calculated at 0.6 eV or less, with 1.5 eV or more for holes, were 0.5 eV too low on average. About a fifth of the library was added after this comparison: most of its magnets, ordered alloys and semimetals, every crystal of over 24 atoms, and those with Pr, Nd or a noble gas. Eleven electron barriers with those metals, seven of them Cr's, were then 0.77 eV off, or 0.43 without Cr on BN, which was 2.2 eV too low. Three more were stopped unfinished.", "properties": {"electron barrier": {"bar": "missed, with an error in a change of substrate of 0.63 eV, against a bar of 0.40 and 1.31 for predicting no change", "least_change_taken_as_resolved": "0.65 eV"}, "hole barrier": {"bar": "missed, with an error in a change of substrate of 0.80 eV, against a bar of 0.40 and 1.71 for predicting no change", "least_change_taken_as_resolved": "0.8 eV"}}, "failed": {"a barrier's change between two metals on one substrate": "an error of 0.44 eV, against a bar of 0.40 and 0.38 for predicting no change", "work of separation": "an error in a change of 1.04 J/m², against a bar of 0.45 and 0.54 for predicting no change"}}, "warnings": ["Nothing tests how far the two crystals would react in time, or whether this interface could be grown. Other faces, endings or oxygen contents can give very different values."], "caution": "Some of these results are doubtful; see the notes after them.", "substrate": {"formula": "Cu2CdSnS4", "space_group": "I-42m", "lattice_lengths_A": [5.559, 5.559, 10.857], "face": "(001)", "cells_in_the_ending": 1, "outer_planes_before_relaxing": "Cu, S₂ at 1.2 Å, CdSn at 2.7 Å (the cut goes through a plane of Cu₂, and leaves it partly filled, with Cu)", "on_the_relaxed_bare_face": "each element's outermost atom lies at a depth of 0.0 Å for Cu, 0.1 Å for S, 1.6 Å for Cd and 1.6 Å for Sn", "hse06_gap_eV": 1.07, "r2scan_rvv10_gap_without_spin_orbit_coupling_eV": 0.29, "spin_orbit_coupling_included": true, "bare_ionisation_energy_eV": 5.59, "bare_electron_affinity_eV": 4.52}, "film": {"formula": "HfIr3", "space_group": "Pm-3m", "lattice_lengths_A": [3.926, 3.926, 3.926], "face": "(100)", "cells_in_the_ending": 1, "outer_planes_before_relaxing": "HfIr, Ir₂ at 2.0 Å", "on_the_relaxed_bare_face": "each element's outermost atom lies at a depth of 0.0 Å for Hf and 0.0 Å for Ir", "note": "The lattice lengths are the unstrained crystal's, and the bare levels the strained film's.", "bare_work_function_eV": 4.85}, "fit": "2 cells of HfIr₃(100) on 1 of Cu₂CdSnS₄(001), with [01-1] along [100], in 30.9 Å² and 64 atoms; the film is strained by +0.1% and +0.1% in the plane and +0.0% along its normal", "values": {"electron_barrier_eV": 0.36, "hole_barrier_eV": 0.71, "work_of_separation_J_per_m2": 2.71, "shortest_distance_across_A": 2.38, "interface_dipole_eV": -0.03}, "standard_errors": {}, "definitions": {"electron_barrier_eV": "The substrate's conduction edge less the Fermi level.", "hole_barrier_eV": "The Fermi level less the substrate's valence edge.", "work_of_separation_J_per_m2": "The energy to part the interface into two relaxed slabs, with the film still strained.", "shortest_distance_across_A": "The shortest distance between an atom of the substrate and one of the film.", "interface_dipole_eV": "How far joining raises the film's levels against the substrate's, from where a common vacuum level puts them."}, "search": ["the learned potential PET-MAD, with D3's dispersion, relaxed 32 placings of 2 pairs of endings, and has a work of separation of 2.60 J/m² for this one", "Cu₂CdSnS₄ ends, before relaxing and in one cell of its face, in Cu, S₂ at 1.2 Å, CdSn at 2.7 Å (the cut goes through a plane of Cu₂, and leaves it partly filled, with Cu)", "HfIr₃ ends, before relaxing and in one cell of its face, in HfIr, Ir₂ at 2.0 Å"], "other_endings": ["in the same DFT with HfIr₃ ending in Ir₂, HfIr at 2.0 Å, which ranks 0.66 J/m² behind: electron barrier 0.49 eV, hole barrier 0.58 eV, dipole +0.12 eV and work of separation 2.07 J/m², with a bare work function of 5.14 eV for HfIr₃ and Ir–S nearest across (its joined cell's furthest atom, of S, moved 1.70 Å; less sure, for charge in r²SCAN's own bands and a rearranged joined cell)"], "bonding": "shortest distance across 2.38 Å (Ir–S, the film's atom first); contacts within 1.17 times their covalent radii and 0.7 Å of both atoms' shortest: Ir–S 9.7 per nm² at 2.38–2.48 Å, Ir–Cu 3.2 per nm² at 2.44 Å, Hf–S 9.7 per nm² at 2.57–2.91 Å, Hf–Cu 3.2 per nm² at 2.94 Å", "structure": {"cell_A": [[5.559, 0.0, 0.0], [0.0, 5.559, 0.0], [0.0, 0.0, 50.4]], "symbols": "Cu S S Cd Sn S S Cu Cu S S Cd Sn S S Cu Cu S S Cd Sn S S Cu Cu S S Cd Sn S S Cu Cu S S Cd Sn S S Cu Ir Ir Hf Ir Ir Ir Hf Ir Ir Ir Hf Ir Ir Ir Hf Ir Ir Ir Hf Ir Ir Ir Hf Ir", "substrate_atoms": 40, "positions_from_the_learned_potential_A": [[0.0, 2.79, 6.84], [4.01, 1.35, 6.92], [1.57, 4.21, 6.92], [0.0, 5.56, 8.43], [2.78, 2.78, 8.46], [1.44, 1.43, 9.98], [4.13, 4.12, 9.98], [2.78, 5.55, 11.16], [0.0, 2.77, 11.16], [1.34, 4.22, 12.36], [4.22, 1.34, 12.36], [2.78, 2.78, 13.88], [5.56, 5.56, 13.88], [4.22, 4.22, 15.4], [1.34, 1.34, 15.4], [5.56, 2.78, 16.59], [2.78, 5.56, 16.59], [4.12, 1.44, 17.78], [1.44, 4.12, 17.78], [5.56, 5.56, 19.3], [2.78, 2.78, 19.3], [1.44, 1.44, 20.82], [4.12, 4.12, 20.82], [2.78, 5.56, 22.02], [5.56, 2.78, 22.02], [1.34, 4.22, 23.21], [4.22, 1.34, 23.21], [2.78, 2.78, 24.73], [5.56, 5.56, 24.73], [4.22, 4.22, 26.25], [1.34, 1.34, 26.25], [5.52, 2.74, 27.41], [2.74, 5.53, 27.5], [4.11, 1.43, 28.64], [1.38, 4.05, 28.61], [0.27, 0.23, 30.08], [3.16, 3.2, 30.11], [0.3, 3.53, 32.3], [2.18, 1.16, 31.65], [3.73, 5.12, 31.67], [3.19, 3.42, 43.56], [0.41, 3.42, 43.55], [1.8, 4.81, 41.67], [1.8, 2.03, 41.71], [3.19, 3.42, 39.72], [0.41, 3.42, 39.72], [1.79, 4.8, 37.78], [1.8, 2.02, 37.77], [3.18, 3.41, 35.77], [0.43, 3.39, 35.79], [1.88, 4.87, 33.85], [1.74, 2.08, 33.8], [0.41, 0.64, 43.56], [3.19, 0.64, 43.55], [4.58, 2.03, 41.67], [4.58, 4.81, 41.71], [0.41, 0.64, 39.72], [3.19, 0.64, 39.72], [4.58, 2.04, 37.78], [4.57, 4.81, 37.74], [0.42, 0.64, 35.78], [3.18, 0.64, 35.78], [4.51, 1.94, 33.85], [4.63, 4.76, 33.92]], "relaxed_positions_A": [[0.0, 2.79, 6.84], [4.01, 1.35, 6.92], [1.57, 4.21, 6.92], [0.0, 5.56, 8.43], [2.78, 2.78, 8.46], [1.44, 1.43, 9.98], [4.13, 4.12, 9.98], [2.78, 5.55, 11.16], [0.0, 2.77, 11.16], [1.34, 4.22, 12.36], [4.22, 1.34, 12.36], [2.78, 2.78, 13.88], [5.56, 5.56, 13.88], [4.22, 4.22, 15.4], [1.34, 1.34, 15.4], [5.56, 2.78, 16.59], [2.78, 5.56, 16.59], [4.12, 1.44, 17.78], [1.44, 4.12, 17.78], [5.56, 5.56, 19.3], [2.78, 2.78, 19.3], [1.44, 1.44, 20.82], [4.12, 4.12, 20.82], [2.78, 5.56, 22.02], [5.56, 2.78, 22.02], [1.34, 4.22, 23.21], [4.22, 1.34, 23.21], [2.78, 2.78, 24.73], [5.56, 5.56, 24.73], [4.22, 4.22, 26.25], [1.34, 1.34, 26.25], [5.51, 2.73, 27.42], [2.74, 5.51, 27.5], [4.11, 1.42, 28.65], [1.36, 4.08, 28.64], [0.34, 0.34, 30.11], [3.22, 3.27, 30.06], [0.27, 3.46, 32.35], [2.29, 1.2, 31.69], [3.8, 5.14, 31.67], [3.16, 3.38, 43.56], [0.38, 3.39, 43.56], [1.77, 4.78, 41.67], [1.77, 2.0, 41.72], [3.16, 3.39, 39.73], [0.38, 3.39, 39.73], [1.77, 4.77, 37.78], [1.77, 1.99, 37.79], [3.16, 3.38, 35.78], [0.4, 3.36, 35.8], [1.84, 4.87, 33.85], [1.69, 2.07, 33.82], [0.38, 0.61, 43.56], [3.16, 0.61, 43.56], [4.55, 2.0, 41.67], [4.55, 4.78, 41.72], [0.38, 0.61, 39.73], [3.16, 0.61, 39.73], [4.55, 2.0, 37.78], [4.55, 4.78, 37.77], [0.39, 0.61, 35.79], [3.15, 0.61, 35.78], [4.45, 1.9, 33.85], [4.6, 4.73, 33.94]], "largest_force_eV_per_A": 0.02}, "notes_on_the_results": {"known_limit": "Against measurements of liquid metals on crystals with a gap, this method's works of separation did worse than predicting no change. They are those of ideal, clean faces, and can be many times the measured ones, above all on diamond, SiC and nitrides. Our DFT code often warns that a k-mesh, which is shifted off Γ, lacks the crystal's symmetry. For 107 bulk crystals with that warning, the HSE06 gaps were within 0.1 eV of VASP's. Its effect on the slabs is untested. ", "warnings": ["Cu₂CdSnS₄'s bare levels, and so the dipole, are those of its partly filled plane, and may be far from a real surface's. So may the line-up, where the crystals hardly bond.", "The joined cell has rearranged, moving an atom of S in Cu₂CdSnS₄ by 3.2 Å, and another search could end elsewhere.", "The crystals have begun to react or mix, and the values include that. These atoms have lost at least half of their shortest bonds to their own crystal, and are bonded to the other: 1 S of Cu₂CdSnS₄ (from Sn to Ir)."]}, "run_times": ["structure search with the learned potential PET-MAD and D3 (64 atoms): 171 s on 16 vCPUs (AMD EPYC).", "r²SCAN+rVV10 potentials and edges of a bulk crystal in our DFT code (8 atoms): 5 s on 16 vCPUs (AMD EPYC).", "HSE06 band edges of a bulk crystal in our DFT code (8 atoms): 10 s on 16 vCPUs (AMD EPYC).", "r²SCAN+rVV10 relaxation of a slab in our DFT code, 5 runs (24 to 64 atoms): 27 to 937 s each on 16 vCPUs (AMD EPYC, Intel Xeon).", "r²SCAN+rVV10 single point of a slab in our DFT code, 5 runs (24 to 64 atoms): 24 to 258 s each on 16 vCPUs (AMD EPYC, Intel Xeon)."]}